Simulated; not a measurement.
{"formula": "Tl2Ra2Ca2Cu3O10", "space_group": "Imm2", "property": "Bader charges", "method": {"name": "r²SCAN+U (U = 3 eV on Cu), with Bader's analysis of the density", "program": "our DFT code", "known_error": "In our tests on over 100 crystals, our DFT code's and VASP's mean charges of an element differed by 0.01 e in the median, and by about 0.3 e at most, in perchlorates, where our DFT code's match a calculation with all the electrons."}, "notes": ["Sites are numbered by element in the order of the structure's list, and are given only where an element's atoms differ by 0.05 e or more.", "A Bader charge is not an oxidation state: in a salt it's usually smaller, and in an alloy it also counts how the atoms share the space.", "Our own script averages the atoms' charges, and gives any maximum of the density on a bond between two like atoms of a non-metal or metalloid to those atoms.", "Electrons between the atoms, as in an electride, count as an atom's unless the density has a maximum there.", "The values leave out spin–orbit coupling.", "The remaining notes are on the crystal's structure and ground state.", "Nearly all the compounds of Ra from which the hull is built are copies of like elements' compounds, so a missing competing phase is likelier than usual.", "r²SCAN+U can choose the wrong magnetic order, or give one to a crystal that really has none."], "caution": "The crystal's structure or ground state is in some doubt; see the notes after the results.", "structure": {"cell": {"a": 3.874, "b": 37, "c": 3.883}, "sites": [["Tl", "4d", 0, 0.2193, 0], ["Ra", "4d", 0, 0.3611, 0.0073], ["Ca", "4d", 0, 0.4572, 0.007], ["Cu", "2a", 0, 0, 0.007], ["Cu", "4d", 0, 0.0827, 0.0071], ["O", "2a", 0, 0, 0.507], ["O", "2b", 0, 0.5, 0.507], ["O", "4d", 0, 0.0843, 0.5071], ["O", "4d", 0, 0.1655, 0.0069], ["O", "4d", 0, 0.2739, 0.0805], ["O", "4d", 0, 0.4157, 0.507]], "relaxed_in": "r²SCAN+U (U = 3 eV on Cu)", "starting_structure": "a guess, made by putting other elements into another crystal's structure, with its cell estimated from like compounds, by learned potentials and a fit to DFT's volumes"}, "values": {"mean_charges_e": {"Tl": 1.41, "Ra": 1.6, "Ca": 1.58, "Cu": 1.03, "O": -1.23}, "charges_of_unlike_sites_e": {"O1": -1.29, "O2": -1.29, "O3": -1.29, "O4": -1.16, "O5": -1.1, "O6": -1.29}, "mean_basin_volumes_Å3": {"Tl": 19.3, "Ra": 25.5, "Ca": 11.1, "Cu": 10.8, "O": 13.4}}, "ground_state": {"method": "r²SCAN+U", "program": "our DFT code", "energy_above_hull_meV_per_atom": 16, "magnetic_order": "antiferromagnetic"}, "notes_on_the_results": {"notes": ["The remaining notes are on the crystal's structure and ground state.", "Two compounds that might be among its lowest competing phases, Tl₇Ra₈Ca₈Cu₁₂O₃₉ (structure by analogy, space group I4/mmm, with 74 atoms in its primitive cell) and Tl₅Ra₆Ca₆Cu₉O₂₉ (structure by analogy, space group P4/mmm, with 55 atoms in its primitive cell), went uncalculated, so the energy above the hull may be too low.", "The crystal comes out as a metal with its U, which suits insulators: a U favours moments, and an order of charges or orbitals that would open a gap can be missed."]}, "run_times": {"this_property": ["Our DFT code, r²SCAN+U single point with Bader charges (38 atoms, 200 k-points, spin-polarised): 18 min on 16 vCPUs (Intel Xeon)."]}}